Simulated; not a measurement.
{"formula": "GeAs2O7", "space_group": "P-1", "property": "elastic stiffness", "method": {"name": "r²SCAN, from the stresses under strains of about 1% with the atoms relaxed, at 0 K", "program": "dft", "known_error": "In our tests of r²SCAN on semiconductors and insulators without moments, the bulk modulus was typically 6% from the measured one (167 crystals), and the shear modulus 4%, mostly too high (57)."}, "notes": ["The constants are the independent ones, in Voigt's notation, with x along a and y in the plane of a and b.", "The first three moduli are a polycrystal's, as Hill's means of Reuss's and Voigt's bounds, and they give the sound speeds and the Debye temperature. The hydrostatic bulk modulus is a single crystal's, in the limit of zero pressure. The minimum conductivity is Cahill's estimate of what vibrations alone would carry in the same solid fully disordered, at high temperature, and isn't the crystal's.", "An elastically stable crystal can still have unstable vibrations.", "The remaining notes are on the crystal's structure and ground state.", "The gap in r²SCAN is typically 20 to 30% too narrow, by our tests."], "structure": {"cell": {"a": 4.831, "b": 7.012, "c": 7.926, "alpha": 90.84, "beta": 92.68, "gamma": 104.26}, "sites": [["Ge", "1a", 0, 0, 0], ["Ge", "1h", 0.5, 0.5, 0.5], ["As", "2i", 0.0267, 0.6346, 0.2589], ["As", "2i", 0.3987, 0.7642, 0.8084], ["O", "2i", 0.1426, 0.8384, 0.1498], ["O", "2i", 0.1501, 0.3387, 0.5699], ["O", "2i", 0.1949, 0.5398, 0.8786], ["O", "2i", 0.2091, 0.9326, 0.822], ["O", "2i", 0.311, 0.2088, 0.0619], ["O", "2i", 0.3205, 0.5535, 0.2997], ["O", "2i", 0.4425, 0.7309, 0.6022]], "relaxed_in": "r²SCAN", "starting_structure": "a guess, made by putting other elements into another crystal's structure, and relaxing or resizing it with learned potentials"}, "values": {"bulk_modulus_GPa": 73.0, "shear_modulus_GPa": 40.2, "young_modulus_GPa": 102, "poisson_ratio": 0.27, "elastically_stable": true, "elastic_constants_GPa": {"C11": 173, "C12": 43.3, "C13": 47.3, "C22": 112, "C23": 61.7, "C33": 102, "C44": 63.4, "C55": 51.4, "C66": 34.9, "C14": 10.9, "C15": 12.6, "C16": -11.7, "C24": 0.6, "C25": 13.9, "C26": -10.7, "C34": 13.2, "C35": -10.4, "C36": -13.9, "C45": -13.1, "C46": -6.9, "C56": 7.3}, "density_g_per_cm3": 4.27, "hydrostatic_bulk_modulus_GPa": 69.2, "bulk_modulus_bounds_GPa": [69.2, 76.9], "shear_modulus_bounds_GPa": [34.7, 45.6], "universal_anisotropy_index": 1.7, "bulk_over_shear_modulus": 1.82, "young_moduli_along_x_y_z_GPa": [141, 65.9, 56.4], "linear_compressibilities_along_x_y_z_per_TPa": [3.56, 5.17, 5.72], "longitudinal_sound_speed_km_per_s": 5.44, "transverse_sound_speed_km_per_s": 3.06, "mean_sound_speed_km_per_s": 3.41, "debye_temperature_K": 432, "minimum_lattice_thermal_conductivity_W_per_m_K": 1.2}, "ground_state": {"method": "r²SCAN", "program": "dft", "energy_above_hull_meV_per_atom": 0, "magnetic_order": "none"}, "run_times": {"this_property": ["r²SCAN relaxation in a fixed cell for the elastic constants, 13 runs (20 atoms, 72 k-points): from 12 s (5 steps) to 29 s (6 steps) on 16 vCPUs (AMD EPYC), summing to 4.3 min."]}}